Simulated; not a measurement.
{"property": "local vibrational modes of a defect", "host": "zinc-blende GaAs", "formula": "GaAs", "defect": "Ga on a site of As paired with N on a site of As", "symbol": "Ga_As–N_As", "charge": "-2", "space_group_of_the_host": "F-43m", "series": ["Local modes of N on a site of As paired with another defect, in zinc-blende GaAs", "Local modes of Ga_As–N_As in zinc-blende GaAs, by charge", "Local modes of Ga_As–N_As(-2) across hosts"], "method": "Every value is calculated by DFT, and not measured, in the plane-wave PAW program VASP 6.6.1, and is in the meta-GGA r²SCAN unless it's under another method's name. The cell has 64 sites, on the lattice of r²SCAN in our DFT code, with a shifted 2×2×2 k-mesh, a cutoff of 500 eV and the PAW files As_GW, Ga_d_GW and N_GW_new. Its charge has a uniform background, and its forces no correction for that. Each run began with a rough one in PBEsol, from neutral atoms, whose mismatch in charge can set off a BRMIX warning there. The form and spin that it starts from were the lowest at this charge in HSE06, in a search of many sites, shapes and spins in our DFT code, on an earlier build, in which this charge is stable for some Fermi levels. That leaves out states whose carrier spreads into the host's bands. Such a search misses a lower form in about 4% of cases. r²SCAN relaxed that start, and moved the light atom (N#1) by ±0.02 Å along three axes. The other force constants began as the perfect supercell's in r²SCAN, with guessed springs for new bonds. Those that a local mode needs were then calculated, by further moves along it, until at least 95% of it lay along calculated moves. That analysis is by our own code. To compare methods, r²SCAN, the screened hybrid HSE06 and the GGAs PBEsol and RPBE were each set to relax the defect in a cell of 64 sites with one k-point, and to move it there along the highest of those modes, up to three (only the highest of a degenerate set), allowing for a small change in their shape. All keep that one lattice. Each method's own would change its values. There is no dispersion term, spin–orbit coupling, temperature or zero-point expansion of the lattice.", "lab_check": "For modes of heavier atoms, r²SCAN passed a check against 45 measured lines in semiconductors, with none in an oxide. It found no mode for one. Its harmonic values of the rest were 2.0% off on average and 9% at worst, and its changes between defects in one host were 8% off, with the right sign in 269 of the 270 that were over 3%. HSE06 was about 2% off, and PBEsol and RPBE 3 to 4% too low. Over both H and heavier atoms, 45 isotope shifts were 4.6% off. Most of the measured lines were read in abstracts, reviews and tables, and no mode in a gap of the host's bands was among them.", "known_error": "No larger cell was tried in this host. In silicon, a cell of this size with this k-mesh mostly gave wavenumbers up to 3% lower than one of 216 sites, and another structure for H beside Pt or Ag. Harder PAW files at 950 eV changed 115 defects' modes by 0.5% on average and 7% at most. Moving every atom changed three defects' by at most 0.2%. A mode near a band's edge can count as local in one cell and not in another, and one can be missed if it's weakly localised, above all in a gap, or if it lies mostly on a displaced neighbour. Under 1,000 cm⁻¹ HSE06's values, which come from its forces, are now and then rough. ", "definitions": "A local mode here lies outside the perfect crystal's phonon bands (over 1% above their top, or in a gap and 2.5% clear of them), and has at least 30% of its kinetic energy on the light atoms and their neighbours. The defect's other atoms may have modes of their own, which are given apart, and only where they were calculated and lie over 2% above the bands. The point group is that of the atoms within about 3 Å of the defect, to 0.05 Å. Modes that it makes degenerate are given as one, at their mean, since the cell's shape and its k-points can split them, and can lower the point group too. Wavenumbers are harmonic unless they're called anharmonic, and are for each element's commonest isotope. Whether a mode shows in infrared absorption or Raman scattering isn't calculated. A light atom's force constants and own wavenumbers are with every other atom held, along its three principal axes, and aren't lines of a spectrum. Its quartiles are those of the wavenumbers among which its kinetic energy along that axis is shared once all atoms move. Inside the host's bands these are rough, since they rest mostly on the perfect crystal's force constants, and are no sharp lines. A small v is a vacancy.", "structure_in_r²SCAN": {"shape": "One N lies on a 4-fold site of As, with 4 Ga at 2.04 to 2.13 Å. One Ga lies on a 4-fold site of As, with 4 Ga at 2.36 to 2.41 Å. Those two atoms are 3.98 Å apart.", "point_group": "Cs", "atoms_Å": {"N#1": "0.000 0.000 0.000", "Ga#2": "-1.210 -1.161 -1.161", "Ga#3": "1.189 -1.156 1.245", "Ga#4": "1.188 1.245 -1.156", "Ga#5": "-1.095 1.292 1.293", "Ga#6": "-0.015 2.817 2.816"}, "largest_force_left_eV/Å": 0.008}, "electrons_in_r²SCAN": {"net_spin_μB": 0, "least_gap_within_one_spin_at_the_k_point_eV": 0.87, "energies_of_other_net_spins_above_it_unrelaxed_with_64_sites_and_one_k_point_eV": {"2 μB": 0.95}}, "top_of_the_host's_phonon_bands_in_r²SCAN": "285 cm⁻¹, from the force constants of a perfect cell of 216 sites. Those lack the long-range field of the longest longitudinal optical waves, which may lie higher, or in a gap. Without that field a gap among the optical bands can also close, and a mode in it then isn't listed.", "local_modes": [{"r²SCAN_wavenumber_cm⁻¹": 482, "degeneracy": 1, "lies": "69% above the host's phonon bands", "shares_of_its_kinetic_energy": {"N#1": 0.94, "Ga#2": 0.03}, "moves_for_a_longest_of_1": {"N#1": "0.68 0.52 0.52", "Ga#2": "-0.05 -0.05 -0.05"}, "changes_of_bonds_with_those_moves": {"N#1–Ga#2": 1.08, "N#1–Ga#4": -0.44, "N#1–Ga#3": -0.44, "N#1–Ga#5": -0.31}, "direction_of_N#1's_move": "7° from a ⟨111⟩ direction", "isotopes_in_r²SCAN": [{"change": "¹⁵N in place of ¹⁴N at N#1", "wavenumber_cm⁻¹": 466, "shift_cm⁻¹": -15.2}], "by_method_with_64_sites_and_one_k_point_cm⁻¹": {"r²SCAN": 488, "HSE06": 493, "PBEsol": 475, "RPBE": 480}, "methods'_range_as_%_of_their_mean": 3.8}, {"r²SCAN_wavenumber_cm⁻¹": 451, "degeneracy": 1, "lies": "58% above the host's phonon bands", "shares_of_its_kinetic_energy": {"N#1": 0.94}, "moves_for_a_longest_of_1": {"N#1": "0.00 -0.71 0.71", "Ga#3": "-0.02 0.05 -0.04", "Ga#4": "0.02 0.04 -0.05"}, "changes_of_bonds_with_those_moves": {"N#1–Ga#4": 0.88, "N#1–Ga#3": -0.88}, "direction_of_N#1's_move": "0° from a ⟨110⟩ direction", "isotopes_in_r²SCAN": [{"change": "¹⁵N in place of ¹⁴N at N#1", "wavenumber_cm⁻¹": 437, "shift_cm⁻¹": -14.3}], "by_method_with_64_sites_and_one_k_point_cm⁻¹": {"r²SCAN": 443, "HSE06": 456, "PBEsol": 430, "RPBE": 438}, "methods'_range_as_%_of_their_mean": 5.9}, {"r²SCAN_wavenumber_cm⁻¹": 410, "degeneracy": 1, "lies": "44% above the host's phonon bands", "shares_of_its_kinetic_energy": {"N#1": 0.94}, "moves_for_a_longest_of_1": {"N#1": "0.74 -0.48 -0.48", "Ga#3": "-0.04 0.03 0.01", "Ga#4": "-0.04 0.01 0.03", "Ga#5": "-0.02 0.03 0.03"}, "changes_of_bonds_with_those_moves": {"N#1–Ga#2": -0.12, "N#1–Ga#4": -0.43, "N#1–Ga#3": -0.44, "N#1–Ga#5": 1.01}, "direction_of_N#1's_move": "12° from a ⟨111⟩ direction", "isotopes_in_r²SCAN": [{"change": "¹⁵N in place of ¹⁴N at N#1", "wavenumber_cm⁻¹": 397, "shift_cm⁻¹": -13.0}], "by_method_with_64_sites_and_one_k_point_cm⁻¹": {"r²SCAN": 412, "HSE06": 426, "PBEsol": 405, "RPBE": 413}, "methods'_range_as_%_of_their_mean": 5.0}], "light_atoms_in_r²SCAN": [{"atom": "N#1", "neighbours_Å": {"Ga#2": 2.04, "Ga#4": 2.073, "Ga#3": 2.074, "Ga#5": 2.13}, "principal_axes": [{"axis": "0.68 0.52 0.52", "force_constant_eV/Å²": 11.3, "own_wavenumber_cm⁻¹": 468, "quartiles_cm⁻¹": [480, 480, 480]}, {"axis": "0.00 0.71 -0.71", "force_constant_eV/Å²": 9.93, "own_wavenumber_cm⁻¹": 439, "quartiles_cm⁻¹": [450, 450, 450]}, {"axis": "0.73 -0.48 -0.48", "force_constant_eV/Å²": 8.21, "own_wavenumber_cm⁻¹": 399, "quartiles_cm⁻¹": [410, 410, 410]}]}], "bonds_by_method_with_64_sites_and_one_k_point_Å": {"mean from N#1 to Ga#2, Ga#4 and Ga#3": {"r²SCAN": 2.062, "HSE06": 2.055, "PBEsol": 2.056, "RPBE": 2.065}}, "host_crystal": {"primitive_cell_Å": ["2.8340 -2.8341 0.0000", "-2.8340 0.0000 -2.8340", "2.8340 2.8341 0.0000"], "supercell_matrices": {"64 sites": [[2, 4, 2], [2, 0, 2], [2, 0, -2]]}}, "run_times": ["r²SCAN relaxation, force constants and local modes, in VASP, in the small cell, on a 2×2×2 k-mesh (64 atoms): 3,513 s on 32 vCPUs (Intel Xeon).", "r²SCAN relaxation and displacements, in VASP, in the small cell (64 atoms): 867 s on 16 vCPUs (AMD EPYC).", "HSE06 relaxation and displacements, in VASP, in the small cell (64 atoms): 2,001 s on 32 vCPUs (Intel Xeon).", "PBEsol relaxation and displacements, in VASP, in the small cell (64 atoms): 556 s on 16 vCPUs (AMD EPYC).", "RPBE relaxation and displacements, in VASP, in the small cell (64 atoms): 593 s on 16 vCPUs (AMD EPYC).", "r²SCAN single point at another spin, in VASP, in the small cell (64 atoms): 187 s on 32 vCPUs (AMD EPYC)."]}